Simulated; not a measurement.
{"reaction": "CuCl + HN(CH3)2 → Cu(N(CH3)2) + HCl", "what": "Protolysis in the gas: the N(CH3)2 of HN(CH3)2 takes the place of Cl on Cu, and that leaves with its H.", "about": "One reaction of two uncharged molecules in the gas. The first is a precursor for atomic layer or chemical vapour deposition, a fragment of one or the product of its earlier exchanges, and the other a co-reactant, etchant, by-product or radical that it may meet. Such reactions run where doses overlap, and are only analogues of those on a surface. The reaction was listed by rule, so the same pair may react faster in another way, and its molecules may never have been made. Each is taken as a monomer, though some, such as BH3 and many of Al's, dimerise. Formulas show which atoms are joined, and no multiple bonds.", "method": {"program": "PySCF 2.15.1, in Gaussian basis sets with density fitting. Elements beyond Kr have scalar-relativistic core potentials, and lighter ones no relativity.", "search": "The learned potential OrbMol-v2 searched each molecule's shapes, conformers and spins. It sought the path from random guesses with the bonds half made, and by drawing the free molecules together, and followed each saddle down on both sides. Isomers of one complex are taken to interconvert freely.", "structures": "The lowest few forms of each molecule and the lowest path's saddles were relaxed in ωB97X-D3(BJ), in def2-TZVP with def2-SVP on C and H. So were that path's intermediates, and the reactants' complex and the deepest one where the potential binds them by over 34 kJ/mol, in one whole spin. That functional also gave the harmonic vibrations (by finite differences), the dipoles, the Mayer bond orders and the Hirshfeld charges, whose free atoms are spherical, spin-restricted Hartree–Fock ones.", "energies": "Single points on those structures in def2-TZVPD, with no counterpoise correction. ωB97M-V is the main method, and each molecule has the spin that is lowest in it. Open shells are unrestricted, and so is a singlet saddle, pair's complex or molecule with a partly filled d shell, where ωB97X-D3(BJ) finds that lower. Those states were tested for stability only in that functional, from which the others start. The d⁰ molecules of Cr, Ru and Os were tested too, unless a doubt says otherwise, but are taken as open shells only where all four functionals prefer that by 8 kJ/mol or more, since exact exchange favours it. Other singlet molecules are restricted and untested. r²SCAN has no exact exchange, and usually puts barriers too low. Spin–orbit coupling is left out, but for the levels of free O, OH and halogen atoms, which are from separate first-order PBE0 runs in our DFT code.", "CCSD(T)": "On restricted Hartree–Fock orbitals with a frozen core, in def2-TZVPP, plus MP2's change on going to def2-QZVPP. It isn't extrapolated to a complete basis. Transition metals' outer s and p shells, and the d shells of Ga to Br and In to I, are correlated in these valence bases with no counterpoise correction, which overbinds their saddles and complexes (by up to 26 kJ/mol, or 39%, in a few tests in MP2).", "thermal_terms": "Ideal gases at 1 bar, of rigid rotors with unscaled harmonic vibrations, each in one conformer. The entropy of modes under about 100 cm⁻¹ is damped by Grimme's formula. All the methods share these terms.", "rates": "Transition-state theory from the free reactants over each saddle, with Eckart's tunnelling. That is in series with their meeting, as hard spheres 5 Å across, and with the products' parting, by detailed balance with such a meeting (or for a single product, with its falling apart at kT/h). They're forward rates, in the limit of high pressure, with any complex in a steady state. An error of 10 kJ/mol changes one eightfold at 300 °C. The shared entropies' error can be tenfold too, and isn't in the spread."}, "known_errors": ["Against measurements on small molecules, ωB97M-V missed three of our five marks. Its reaction enthalpies are off by 7 kJ/mol on average (8%) in 27 cases with no transition metal, which passed, and by 20 (24%) in 14 with one, which missed. Its 16 rates of abstraction are off threefold on average, which passed. Its 12 other rates are off twentyfold, and their changes between like cases by 106%, which missed. The worst are its only two of transition metals: Ti(NMe2)4 with NH3 is ten million times too slow, for no known reason, and Fe(CO)4 with H2, which changes spin, 20,000 times too fast. Its 20 activation energies are off by 7 kJ/mol (42%), which missed. In that order CCSD(T), which lacks that Ti case, is off by 6%, 16%, elevenfold, eightfold and 21%. Four more cases have no calculated rate. Nearly all the rates are of silanes and germanes, and none is of Mo, W, Ru, Rh or Ir, nor of an exchange between centres, a silylation, an addition to an oxo or a transfer of O.", "In 47 random cases with a rate, most of them small, a separate search from other random starts gave one over ten times higher in 1 (2%), by 300,000 times, and over ten times lower in 2.", "DFT refines only the potential's lowest saddle for a stage, unless that fails. "], "molecules": {"CuCl": {"spin": "singlet", "reacting_bonds": ["Cu–Cl 2.08 Å, order 0.94"], "charges_e": ["Cu +0.42"], "dipole_D": 5.57, "symmetry_number": 1}, "HN(CH3)2": {"spin": "singlet", "reacting_bonds": ["H–N 1.01 Å, order 0.98"], "dipole_D": 1.07, "symmetry_number": 1}, "Cu(N(CH3)2)": {"spin": "singlet", "reacting_bonds": ["Cu–N 1.83 Å, order 0.94"], "charges_e": ["Cu +0.36"], "dipole_D": 3.36, "symmetry_number": 1}, "HCl": {"spin": "singlet", "reacting_bonds": ["H–Cl 1.28 Å, order 0.99"], "dipole_D": 1.26, "symmetry_number": 1}}, "reaction_enthalpy_at_298_K_kJ_mol": {"ωB97M-V": 152.0, "PW6B95-D3(BJ)": 148.2, "PBE0-D3(BJ)": 146.1, "r²SCAN-D4": 128.5, "CCSD(T)": 138.6, "range": "23.5 kJ/mol, 16% of their mean size", "signs": "agree"}, "of_which_zero_point_kJ_mol": -15.9, "reaction_entropy_at_298_K_J_mol_K": -5.3, "ωB97M-V_reaction_free_energy_at_1_bar_kJ_mol": {"100 °C": 153.9, "200 °C": 154.1, "300 °C": 154.2, "400 °C": 154.2}, "paths": [{"whole_spin": "singlet", "tries": 64, "path": "The lowest found. A lower one may exist.", "stages": [{"no_barrier": "On the potential the free products can fall together into the reactants' complex with no barrier. ωB97X-D3(BJ) single points at 24 places on that approach, from +2 to -358 kJ/mol over those molecules in their lowest spins, show none over 4 kJ/mol, though one between two of them wouldn't show, and that functional and basis tend to bind more than ωB97M-V does."}], "lowest_complexes_found": [{"what": "the reactants' complex", "enthalpy_over_the_free_reactants_at_298_K_kJ_mol": {"ωB97M-V": -167.1, "PW6B95-D3(BJ)": -163.3, "PBE0-D3(BJ)": -171.2, "r²SCAN-D4": -192.7, "range": "29.4 kJ/mol, 17% of their mean size", "signs": "agree"}, "entropy_at_298_K_J_mol_K": -148.0, "parting": ["Cu–Cl 2.09 Å, order 0.98", "H–N 1.02 Å, order 0.96"], "forming": ["Cu–N 1.96 Å, order 0.50", "H–Cl 4.44 Å, order 0.00"], "charge_on_the_first_reactants_atoms_e": -0.24}]}], "rates": {"no_saddle": "The methods enter only by the reaction's free energy, so their agreement says nothing of the rate's error.", "°C": [100, 200, 300, 400], "log10_rate_constant_cm3_per_molecule_and_s": {"ωB97M-V": [-30.9, -26.3, -23.3, -21.2], "PW6B95-D3(BJ)": [-30.4, -25.9, -23.0, -20.9], "PBE0-D3(BJ)": [-30.1, -25.7, -22.8, -20.8], "r²SCAN-D4": [-27.6, -23.8, -21.2, -19.4], "CCSD(T)": [-29.0, -24.9, -22.1, -20.2], "range": [3.3, 2.5, 2.1, 1.8]}, "ωB97M-V_log10_chance_per_collision": [-21.5, -17.0, -14.0, -11.9], "ωB97M-V_limited_at_300_°C_by": "the products' parting, so this is only a ceiling, and the need to line up can make the real rate far lower"}, "doubts": ["Some of these results are doubtful; see the notes after them."], "notes_on_the_results": {"doubts": ["At 100 °C and 1 bar a complex's free energy in ωB97M-V is 111 kJ/mol under both the free reactants' and the products'. So once collisions have cooled it the pair can be held there, and the products may come far more slowly than this rate, which counts only free reactants."]}, "run_times": ["search over shapes, conformers and spins, with the learned potential OrbMol-v2, 4 runs (2 to 10 atoms): 8 to 25 s each on 4 vCPUs (AMD EPYC).", "ωB97X-D3(BJ) relaxations and vibrations, and single points in four functionals, in PySCF (2 atoms): 22 s on 16 vCPUs (AMD EPYC).", "ωB97X-D3(BJ) relaxations and vibrations, and single points in four functionals, in PySCF, 2 runs (2 to 10 atoms): 8 to 95 s each on 4 vCPUs (AMD EPYC).", "ωB97X-D3(BJ) relaxations and vibrations, and single points in four functionals, in PySCF (10 atoms): 238 s on 8 vCPUs (AMD EPYC).", "search for a reaction's path, with the learned potential OrbMol-v2 (12 atoms): 206 s on 16 vCPUs (AMD EPYC).", "ωB97X-D3(BJ) single points along a path, in PySCF (12 atoms): 324 s on 8 vCPUs (Intel Xeon).", "ωB97X-D3(BJ) relaxation of a complex, its vibrations, and single points in four functionals, in PySCF (12 atoms): 414 s on 8 vCPUs (Intel Xeon).", "CCSD(T) in a triple-zeta basis, and MP2 in that and a quadruple-zeta one, in PySCF, 3 runs (2 to 10 atoms): 4 to 91 s each on 4 vCPUs (AMD EPYC).", "CCSD(T) in a triple-zeta basis, and MP2 in that and a quadruple-zeta one, in PySCF (10 atoms): 1,510 s on 8 vCPUs (AMD EPYC)."]}